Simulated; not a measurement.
{"series": "Selective deposition: TaCl₅ [tantalum pentachloride] on a layer of each inhibitor on bare Ru(0001)", "what_changes": "the inhibitor", "about": "These values are gathered from the members' own records, and the series may have further members that aren't given here. A pair of members is compared in the methods that have both. The methods disagree on it if two put it in opposite orders, each by more than any stated margin, and it's otherwise too close to tell if one is within that margin. Signs are counted likewise. A percentage is null where the mean size is within the margin. Agreement between methods doesn't show that they're right.", "quantities": [{"quantity": "the whole precursor's adsorption energy on the full layer, in eV", "methods_and_checks": ["Plane-wave PAW DFT on slabs in the DFT code. Learned potentials proposed the structures, r²SCAN+rVV10 converged them, and any other method is a single point on those. Energies have no zero-point terms. Each member has the fastest of its searched reactions, by transition-state theory at 250 °C and 10 Pa, so the sort can change along the series. A product can fall back until its by-product leaves, or until a further step uses it up, which is assumed to take a second. An H atom that splits off an arriving molecule on a metal is assumed not to return. The layer is one packing in a small periodic cell, on an ideal slab, and a missing molecule repeats in every cell. A real layer has a range of gaps, and boundaries and dirt, and can spread aside to make room. A co-reactant can also change it, as by hydrolysing a silane's remaining ligands. So these numbers don't say whether a real film grows. No barrier in a layer has been checked against a measurement. Forty cases on layers were searched again, from another seed and with twice the effort. In r²SCAN+rVV10, 76 bound states moved by 0.06 eV on average (5% of the binding), and three were lower by 0.2 to 0.9 eV. 126 reactions' tops moved by 0.15 eV (13% of their mean distance from the gas's level): 12 were lower by 0.2 to 1.3 eV, and 14 higher by 0.2 to 1.0. So the fastest rate at 250 °C moved over a hundredfold on 17 of 75 faces. Both searches share their potentials and their rules for sites, and can miss the same path. These are calculated steps on ideal slabs, and no forecast of whether or where a film grows, even where the methods agree. A rule that we built on such steps called 22 of 50 published cases of selective deposition rightly (44%), where always saying “no selectivity” gets 25."], "members": [{"member": "BuSH [butanethiol]", "r²SCAN+rVV10": -0.66, "rev-vdW-DF2": -0.59, "optB88-vdW": -0.8}, {"member": "SiMe₃(NMe₂) [(dimethylamino)trimethylsilane]", "note": "It binds more strongly beyond a barrier to its entry. It's held by a transfer of charge, with no bond, and so this depends on its coverage.", "r²SCAN+rVV10": -0.85, "rev-vdW-DF2": -0.72, "optB88-vdW": -0.91}, {"member": "aniline", "r²SCAN+rVV10": -2.68, "rev-vdW-DF2": -2.21, "optB88-vdW": -2.36}], "agreement": {"margin": 0.1, "all methods": {"on_each_member's_sign": {"agree": 3, "disagree": 0}, "on_each_pair's_order": {"agree": 3, "disagree": 0}}, "rev-vdW-DF2 against r²SCAN+rVV10": {"on_each_member's_sign": {"agree": 3, "disagree": 0}, "on_each_pair's_order": {"agree": 3, "disagree": 0}, "mean_difference": 0.223, "mean_absolute_difference_as_percent_of_the_mean_size": 16.0, "mean_absolute_difference_in_changes_between_members_as_percent_of_their_mean_size": 19.8}, "optB88-vdW against r²SCAN+rVV10": {"on_each_member's_sign": {"agree": 3, "disagree": 0}, "on_each_pair's_order": {"agree": 3, "disagree": 0}, "mean_difference": 0.04, "mean_absolute_difference_as_percent_of_the_mean_size": 12.4, "mean_absolute_difference_in_changes_between_members_as_percent_of_their_mean_size": 22.8}}}, {"quantity": "the energy of the fastest reaction's top on the full layer, from the reactants, in eV", "methods_and_checks": ["Plane-wave PAW DFT on slabs in the DFT code. Learned potentials proposed the structures, r²SCAN+rVV10 converged them, and any other method is a single point on those. Energies have no zero-point terms. Each member has the fastest of its searched reactions, by transition-state theory at 250 °C and 10 Pa, so the sort can change along the series. A product can fall back until its by-product leaves, or until a further step uses it up, which is assumed to take a second. An H atom that splits off an arriving molecule on a metal is assumed not to return. The layer is one packing in a small periodic cell, on an ideal slab, and a missing molecule repeats in every cell. A real layer has a range of gaps, and boundaries and dirt, and can spread aside to make room. A co-reactant can also change it, as by hydrolysing a silane's remaining ligands. So these numbers don't say whether a real film grows. No barrier in a layer has been checked against a measurement. Forty cases on layers were searched again, from another seed and with twice the effort. In r²SCAN+rVV10, 76 bound states moved by 0.06 eV on average (5% of the binding), and three were lower by 0.2 to 0.9 eV. 126 reactions' tops moved by 0.15 eV (13% of their mean distance from the gas's level): 12 were lower by 0.2 to 1.3 eV, and 14 higher by 0.2 to 1.0. So the fastest rate at 250 °C moved over a hundredfold on 17 of 75 faces. Both searches share their potentials and their rules for sites, and can miss the same path. These are calculated steps on ideal slabs, and no forecast of whether or where a film grows, even where the methods agree. A rule that we built on such steps called 22 of 50 published cases of selective deposition rightly (44%), where always saying “no selectivity” gets 25."], "members": [{"member": "BuSH [butanethiol]", "note": "[C₄H₉S]* + TaCl₅ → Cl* + [C₄H₉S]TaCl₄, where the inhibitor's group is in square brackets. Its top is a constrained structure, and no saddle.", "r²SCAN+rVV10": 1.44, "rev-vdW-DF2": 1.85, "optB88-vdW": 1.52}, {"member": "aniline", "note": "TaCl₅ → TaCl₄* + Cl*. Somewhere on its path inhibitors have moved across the face, with no barrier calculated for that.", "r²SCAN+rVV10": -2.51, "rev-vdW-DF2": -2.08, "optB88-vdW": -2.25}], "agreement": {"margin": 0.1, "all methods": {"on_each_member's_sign": {"agree": 2, "disagree": 0}, "on_each_pair's_order": {"agree": 1, "disagree": 0}}, "rev-vdW-DF2 against r²SCAN+rVV10": {"on_each_member's_sign": {"agree": 2, "disagree": 0}, "on_each_pair's_order": {"agree": 1, "disagree": 0}, "mean_difference": 0.42, "mean_absolute_difference_as_percent_of_the_mean_size": 21.3, "mean_absolute_difference_in_changes_between_members_as_percent_of_their_mean_size": 0.5}, "optB88-vdW against r²SCAN+rVV10": {"on_each_member's_sign": {"agree": 2, "disagree": 0}, "on_each_pair's_order": {"agree": 1, "disagree": 0}, "mean_difference": 0.17, "mean_absolute_difference_as_percent_of_the_mean_size": 8.6, "mean_absolute_difference_in_changes_between_members_as_percent_of_their_mean_size": 4.6}}}, {"quantity": "the energy of the fastest reaction's top on the layer with one molecule missing, from the reactants, in eV", "methods_and_checks": ["Plane-wave PAW DFT on slabs in the DFT code. Learned potentials proposed the structures, r²SCAN+rVV10 converged them, and any other method is a single point on those. Energies have no zero-point terms. Each member has the fastest of its searched reactions, by transition-state theory at 250 °C and 10 Pa, so the sort can change along the series. A product can fall back until its by-product leaves, or until a further step uses it up, which is assumed to take a second. An H atom that splits off an arriving molecule on a metal is assumed not to return. The layer is one packing in a small periodic cell, on an ideal slab, and a missing molecule repeats in every cell. A real layer has a range of gaps, and boundaries and dirt, and can spread aside to make room. A co-reactant can also change it, as by hydrolysing a silane's remaining ligands. So these numbers don't say whether a real film grows. No barrier in a layer has been checked against a measurement. Forty cases on layers were searched again, from another seed and with twice the effort. In r²SCAN+rVV10, 76 bound states moved by 0.06 eV on average (5% of the binding), and three were lower by 0.2 to 0.9 eV. 126 reactions' tops moved by 0.15 eV (13% of their mean distance from the gas's level): 12 were lower by 0.2 to 1.3 eV, and 14 higher by 0.2 to 1.0. So the fastest rate at 250 °C moved over a hundredfold on 17 of 75 faces. Both searches share their potentials and their rules for sites, and can miss the same path. These are calculated steps on ideal slabs, and no forecast of whether or where a film grows, even where the methods agree. A rule that we built on such steps called 22 of 50 published cases of selective deposition rightly (44%), where always saying “no selectivity” gets 25."], "members": [{"member": "BuSH [butanethiol]", "note": "[C₄H₉S]* + TaCl₅ → Cl* + [C₄H₉S]TaCl₄*, where the inhibitor's group is in square brackets. Its top is a constrained structure, and no saddle.", "r²SCAN+rVV10": -0.24, "rev-vdW-DF2": 0.06, "optB88-vdW": -0.27}, {"member": "SiMe₃(NMe₂) [(dimethylamino)trimethylsilane]", "note": "TaCl₅ → TaCl₄* + Cl*.", "r²SCAN+rVV10": -4.07, "rev-vdW-DF2": -3.48, "optB88-vdW": -3.48}, {"member": "aniline", "note": "TaCl₅ → TaCl₄* + Cl*.", "r²SCAN+rVV10": -3.85, "rev-vdW-DF2": -3.23, "optB88-vdW": -3.19}], "agreement": {"margin": 0.1, "all methods": {"on_each_member's_sign": {"agree": 2, "disagree": 0, "too_close_to_tell": 1}, "on_each_pair's_order": {"agree": 3, "disagree": 0}}, "rev-vdW-DF2 against r²SCAN+rVV10": {"on_each_member's_sign": {"agree": 2, "disagree": 0, "too_close_to_tell": 1}, "on_each_pair's_order": {"agree": 3, "disagree": 0}, "mean_difference": 0.503, "mean_absolute_difference_as_percent_of_the_mean_size": 18.5, "mean_absolute_difference_in_changes_between_members_as_percent_of_their_mean_size": 8.4}, "optB88-vdW against r²SCAN+rVV10": {"on_each_member's_sign": {"agree": 3, "disagree": 0}, "on_each_pair's_order": {"agree": 3, "disagree": 0}, "mean_difference": 0.407, "mean_absolute_difference_as_percent_of_the_mean_size": 15.7, "mean_absolute_difference_in_changes_between_members_as_percent_of_their_mean_size": 18.0}}}, {"quantity": "the whole precursor's adsorption energy on the layer with one molecule missing, in eV", "methods_and_checks": ["Plane-wave PAW DFT on slabs in the DFT code. Learned potentials proposed the structures, r²SCAN+rVV10 converged them, and any other method is a single point on those. Energies have no zero-point terms. Each member has the fastest of its searched reactions, by transition-state theory at 250 °C and 10 Pa, so the sort can change along the series. A product can fall back until its by-product leaves, or until a further step uses it up, which is assumed to take a second. An H atom that splits off an arriving molecule on a metal is assumed not to return. The layer is one packing in a small periodic cell, on an ideal slab, and a missing molecule repeats in every cell. A real layer has a range of gaps, and boundaries and dirt, and can spread aside to make room. A co-reactant can also change it, as by hydrolysing a silane's remaining ligands. So these numbers don't say whether a real film grows. No barrier in a layer has been checked against a measurement. Forty cases on layers were searched again, from another seed and with twice the effort. In r²SCAN+rVV10, 76 bound states moved by 0.06 eV on average (5% of the binding), and three were lower by 0.2 to 0.9 eV. 126 reactions' tops moved by 0.15 eV (13% of their mean distance from the gas's level): 12 were lower by 0.2 to 1.3 eV, and 14 higher by 0.2 to 1.0. So the fastest rate at 250 °C moved over a hundredfold on 17 of 75 faces. Both searches share their potentials and their rules for sites, and can miss the same path. These are calculated steps on ideal slabs, and no forecast of whether or where a film grows, even where the methods agree. A rule that we built on such steps called 22 of 50 published cases of selective deposition rightly (44%), where always saying “no selectivity” gets 25."], "members": [{"member": "SiMe₃(NMe₂) [(dimethylamino)trimethylsilane]", "r²SCAN+rVV10": -4.31, "rev-vdW-DF2": -3.7, "optB88-vdW": -3.67}, {"member": "aniline", "r²SCAN+rVV10": -4.21, "rev-vdW-DF2": -3.56, "optB88-vdW": -3.51}], "agreement": {"margin": 0.1, "all methods": {"on_each_member's_sign": {"agree": 2, "disagree": 0}, "on_each_pair's_order": {"agree": 0, "disagree": 0, "too_close_to_tell": 1}}, "rev-vdW-DF2 against r²SCAN+rVV10": {"on_each_member's_sign": {"agree": 2, "disagree": 0}, "on_each_pair's_order": {"agree": 0, "disagree": 0, "too_close_to_tell": 1}, "mean_difference": 0.63, "mean_absolute_difference_as_percent_of_the_mean_size": 14.8, "mean_absolute_difference_in_changes_between_members_as_percent_of_their_mean_size": null}, "optB88-vdW against r²SCAN+rVV10": {"on_each_member's_sign": {"agree": 2, "disagree": 0}, "on_each_pair's_order": {"agree": 0, "disagree": 0, "too_close_to_tell": 1}, "mean_difference": 0.67, "mean_absolute_difference_as_percent_of_the_mean_size": 15.7, "mean_absolute_difference_in_changes_between_members_as_percent_of_their_mean_size": null}}}]}